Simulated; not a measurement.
{"title": "Diffusion of Sb through TiSi₂, as an interstitial", "series": ["Guests in TiSi₂, between the sites", "Sb in silicides, between the sites"], "method": "Plane-wave PAW DFT in our DFT code, in a neutral periodic cell of the ideal crystal, of fixed size, at 0 K, with no zero-point energy or spin–orbit coupling. The learned potential PET-OMat-S 1.0 proposed starting structures, and gives none of the values. r²SCAN relaxed them with quicker settings: a 2×2×2 k-mesh, a smearing of 0.2 eV, coarser grids, larger cores for a host's late metals, and plane waves that fade out around 390 eV. r²SCAN's energies are single points at those structures, on a 6×6×5 mesh (interpolated from a coarser one) with that cutoff at 390 eV and a search for lower electronic and magnetic states, and are extrapolated from a smearing of 0.1 eV to none. PBEsol, RPBE and optB86b-vdW gave single points on the coarse mesh, with spin only where r²SCAN has moments and with those structures stretched to each one's own lattice, and take r²SCAN's correction for the mesh.", "search": "Since a low form had been set aside, a wider search let a displaced atom go about 5.9 Å from the guest, in place of 4.7. That one isn't kept. In the one that is, the potential found 21 forms and tried 83 paths between them. Over all the searches, r²SCAN made 61 relaxations, screened the saddles that could matter by single points, and made 36 climbing-image elastic bands, from bent starts. No saddle's vibrations were calculated. The search lets the guest push out a host atom that stays near, but adds no other defect to the ideal crystal. This is diffusion through the perfect lattice, while in a real film grain boundaries are often much faster.", "definitions": "The migration barrier is the highest saddle of the lowest path found on which the guest can travel without end, over the defect's lowest form. The highest saddle over the guest's own element is the solution energy plus the barrier. The guest comes from rhombohedral Sb. A relaxation volume is by how much the defect would swell the crystal at a fixed shape (which the bulk modulus also assumes), and directions are on the conventional cell's three axes.", "known_errors": "Interstitials' barriers in compounds haven't been checked against measurements. In tests, a final mesh 1.6 times as dense moved 9 barriers by 0.01 eV on average (0.4% of their size, and 0.03 eV at most), and 21 vacancies' formation energies by 0.03 eV on average (1.4% of their size, and 0.13 eV at most). Cells of twice the size moved 14 barriers by 0.09 eV on average (3.0% of their size, and 0.39 eV at most), and 12 vacancies' formation energies by 0.07 eV on average (2.3% of their size, and 0.29 eV at most). VASP in our DFT code's place moved 7 barriers by 0.01 eV on average (0.3% of their size, and 0.02 eV at most), and 4 vacancies' formation energies by 0.01 eV on average (0.3% of their size, and 0.02 eV at most). The search can miss a lower path or form. Of 53 routes that a test searched again, twice as hard and with other potentials, 4 ended with a saddle or a resting form over 0.1 eV lower, and 2 with one that much higher, by up to 23% of the barrier. ", "host": {"name": "TiSi₂", "structure": "the C54 phase", "space_group": "Fddd (70)", "r²SCAN lattice constants, Å": [4.779, 8.227, 8.523], "r²SCAN bulk modulus, GPa": 151, "supercell": "96 sites, at least 11.85 Å from their images", "formation energy, eV per atom": {"r²SCAN": -0.53, "PBEsol": -0.67, "RPBE": -0.52, "optB86b-vdW": -0.55}, "r²SCAN mean Bader charges, e": {"Ti": 1.25, "Si": -0.62}, "r²SCAN chemical potentials, in eV from the pure elements'": {"Ti-rich": {"Ti": 0.0, "Si": -0.79}, "Si-rich": {"Ti": -1.59, "Si": 0.0}}}, "values": {"migration barrier, eV": {"r²SCAN": 2.18, "PBEsol": 2.17, "RPBE": 1.97, "optB86b-vdW": 2.04}, "solution energy, eV": {"r²SCAN": 3.27, "PBEsol": 3.26, "RPBE": 3.28, "optB86b-vdW": 3.2}, "highest saddle over the guest's own element, eV": {"r²SCAN": 5.46, "PBEsol": 5.43, "RPBE": 5.26, "optB86b-vdW": 5.25}, "directions": "That barrier is for travel in all three dimensions.", "agreement": "r²SCAN, PBEsol, RPBE and optB86b-vdW put the migration barrier from 1.97 to 2.18 eV, a spread of 10% of r²SCAN's value."}, "rates": {"about": "Each is log₁₀ of a rate in s⁻¹, as ν exp(−E/kT) with that functional's energy. ν is 2.5 THz, the frequency in a sine-shaped well of the limiting hop's r²SCAN height, length and mass. That leaves out the entropy and the number of equivalent hops, which can add two or more decades, and an error of 0.1 eV is 0.75 decades at 400 °C.", "one interstitial's passages over the highest saddle": {"100 °C": {"r²SCAN": -17.1, "PBEsol": -16.9, "RPBE": -14.2, "optB86b-vdW": -15.2}, "400 °C": {"r²SCAN": -3.9, "PBEsol": -3.8, "RPBE": -2.4, "optB86b-vdW": -2.9}, "800 °C": {"r²SCAN": 2.2, "PBEsol": 2.2, "RPBE": 3.1, "optB86b-vdW": 2.8}}}, "the lowest form, in r²SCAN": {"form": "The guest is on a site of Si, 0.09 Å from its centre. Empty or shared site: Si (2.6 Å from the guest). An atom of Si (3.2 Å from the guest) lies off the sites, 2.24 Å from an atom of Si. An atom of Si (3.2 Å from the guest) lies off the sites, 2.24 Å from an atom of Si.", "guest's nearest atoms' distances, Å": {"Ti": [2.65, 2.65, 2.77, 2.77, 2.88], "Si": [2.67, 2.67, 2.92, 2.92, 3.22, 3.22, 3.25, 3.25, 3.26, 3.26]}, "guest's Bader charge, e": -0.55, "guest's Bader volume, Å³": 20.8, "guest's moment, μB": 0.0, "relaxation volume, Å³": 26.9, "atoms around the guest (x y z from it, Å)": "Ti 1.23 0.89 2.18; Ti -1.23 0.89 -2.18; Si 1.32 -0.59 -2.24; Si -1.32 -0.59 2.24; Ti 2.49 -1.22 0.00; Ti -2.49 -1.22 0.00; Ti 0.00 2.88 0.00; Si 2.44 1.59 0.01; Si -2.44 1.59 -0.01; Si 1.41 -1.67 2.37; Si -1.41 -1.67 -2.37; Si 0.94 -3.04 0.64; Si -0.94 -3.04 -0.64; Si 1.20 2.15 -2.14; Si -1.20 2.15 2.14"}, "the highest saddle, in r²SCAN": {"on a hop in which": "an atom of Si moves 3.39 Å, an atom of Si moves 3.39 Å, the guest moves 2.6 Å, an atom of Si moves 1.18 Å and an atom of Si moves 1.18 Å", "guest's nearest atoms' distances, Å": {"Ti": [2.51, 2.52], "Si": [2.54, 2.55, 2.77, 2.8, 2.83, 2.86]}, "guest's moment, μB": 0.0, "relaxation volume, Å³": 32.2, "atoms around the guest (x y z from it, Å)": "Ti 1.91 -1.20 -1.10; Ti -1.99 1.11 1.08; Si 1.55 -0.96 1.77; Si -1.62 0.86 -1.77; Si 0.55 2.48 1.11; Si 1.83 1.81 -1.10; Si -0.63 -2.53 -1.11; Si -1.89 -1.86 1.07; Ti 2.98 1.02 1.07; Ti -0.64 3.10 -1.07; Ti 0.55 0.99 -3.18; Ti 0.56 -3.18 1.06; Ti -0.63 -1.07 3.17; Ti -3.08 -1.10 -1.09"}, "path": {"about": "Energies here are r²SCAN's with the quicker settings, over form A, which is the lowest with the final ones. These hops can be repeated without end, and each round advances the guest by 2.44 Å along [1 0 -1] on average.", "forms": {"A": {"energy, eV": 0.0, "form": "The guest is on a site of Si, 0.09 Å from its centre. Empty or shared site: Si (2.6 Å from the guest). An atom of Si (3.2 Å from the guest) lies off the sites, 2.24 Å from an atom of Si. An atom of Si (3.2 Å from the guest) lies off the sites, 2.24 Å from an atom of Si."}, "B": {"energy, eV": 0.31, "form": "The guest is on a site of Si, 0.02 Å from its centre. Empty or shared site: Si (4.2 Å from the guest). An atom of Si (3.9 Å from the guest) lies off the sites, 2.24 Å from an atom of Si. An atom of Si (4.9 Å from the guest) lies off the sites, 2.24 Å from an atom of Si."}, "C": {"energy, eV": 0.31, "form": "The guest is on a site of Si, 0.02 Å from its centre. Empty or shared site: Si (4.8 Å from the guest). An atom of Si (3.8 Å from the guest) lies off the sites, 2.23 Å from an atom of Si. An atom of Si (5.6 Å from the guest) lies off the sites, 2.26 Å from an atom of Si."}, "D": {"energy, eV": 0.14, "form": "The guest is on a site of Si, 0.07 Å from its centre. Empty or shared site: Si (3.1 Å from the guest). An atom of Si (3.5 Å from the guest) lies off the sites, 2.25 Å from an atom of Si. An atom of Si (3.6 Å from the guest) lies off the sites, 2.25 Å from an atom of Si."}}, "hops": [{"from": "A", "to": "B", "in which": "an atom of Si moves 1.55 Å, an atom of Si moves 1.42 Å, an atom of Si moves 1.15 Å and an atom of Si moves 1.03 Å", "top, eV": 0.57}, {"from": "B", "to": "C", "in which": "an atom of Si moves 1.94 Å", "top, eV": 0.75}, {"from": "C", "to": "D", "in which": "an atom of Si moves 1.39 Å, an atom of Si moves 1.22 Å, an atom of Si moves 1.05 Å and an atom of Si moves 1.04 Å", "top, eV": 0.44}, {"from": "D", "to": "D", "in which": "an atom of Si moves 3.39 Å, an atom of Si moves 3.39 Å, the guest moves 2.6 Å, an atom of Si moves 1.18 Å and an atom of Si moves 1.18 Å", "top, eV": 2.18}, {"from": "D", "to": "C", "in which": "an atom of Si moves 1.39 Å, an atom of Si moves 1.22 Å, an atom of Si moves 1.05 Å and an atom of Si moves 1.04 Å", "top, eV": 0.44}, {"from": "C", "to": "B", "in which": "an atom of Si moves 1.94 Å", "top, eV": 0.75}, {"from": "B", "to": "A", "in which": "an atom of Si moves 1.55 Å, an atom of Si moves 1.42 Å, an atom of Si moves 1.15 Å and an atom of Si moves 1.03 Å", "top, eV": 0.57}]}, "run_times": ["r²SCAN relaxation of the perfect supercell, in our DFT code (96 atoms): 31 s on 16 vCPUs (AMD EPYC).", "r²SCAN single points at the full cutoff, on the fine mesh with a search for lower electronic states, and on the coarse mesh, in our DFT code (96 atoms): 373 s on 16 vCPUs (AMD EPYC).", "single points in PBEsol, RPBE, optB86b-vdW, in our DFT code (96 atoms): 50 s on 8 vCPUs (AMD EPYC).", "relaxations of a reference crystal or molecule in each functional, in our DFT code, 8 runs (2 to 8 atoms): 5 to 85 s each on 8 vCPUs (AMD EPYC).", "a search for forms and paths with the learned potential PET-OMat-S 1.0, which only proposes structures, 2 runs (97 atoms): 931 to 1,217 s each on 8 vCPUs (AMD EPYC, Intel Xeon).", "a stretch of the search for the lowest path, which is many r²SCAN relaxations and elastic bands, in our DFT code, 2 runs (97 atoms): 477 to 495 s each on one H100.", "r²SCAN single points at the full cutoff, on the fine mesh with a search for lower electronic states, and on the coarse mesh, in our DFT code, 3 runs (97 atoms): 21 to 33 s each on one H100.", "single points in PBEsol, RPBE, optB86b-vdW, in our DFT code (97 atoms): 15 s on one H100."]}